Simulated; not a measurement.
{"formula": "Ti6IrP2", "space_group": "P-62m", "property": "Bader charges", "method": {"name": "r²SCAN, with Bader's analysis of the density", "program": "our DFT code", "known_error": "In our tests on over 100 crystals, our DFT code's and VASP's mean charges of an element differed by 0.01 e in the median, and by about 0.3 e at most, in perchlorates, where our DFT code's match a calculation with all the electrons."}, "notes": ["A Bader charge is not an oxidation state: in a salt it's usually smaller, and in an alloy it also counts how the atoms share the space.", "Our own script averages the atoms' charges, and gives any maximum of the density on a bond between two like atoms of a non-metal or metalloid to those atoms.", "Electrons between the atoms, as in an electride, count as an atom's unless the density has a maximum there.", "The values leave out spin–orbit coupling."], "caution": "The crystal's structure or ground state is in some doubt; see the notes after the results.", "values": {"mean_charges_e": {"Ti": 1.14, "Ir": -2.74, "P": -2.05}, "mean_basin_volumes_Å3": {"Ti": 11.3, "Ir": 26.4, "P": 22.3}}, "structure": {"cell": {"a": 6.903, "c": 3.359}, "sites": [["Ti", "3f", 0.4171, 0, 0], ["Ti", "3g", 0.7329, 0, 0.5], ["Ir", "1a", 0, 0, 0], ["P", "2d", "1/3", "2/3", 0.5]], "relaxed_in": "r²SCAN", "starting_structure": "a guess, made by putting other elements into a structure that a learned potential had relaxed, and scaling its cell"}, "ground_state": {"method": "r²SCAN", "program": "our DFT code", "energy_above_hull_meV_per_atom": 91, "magnetic_order": "antiferromagnetic"}, "notes_on_the_results": {"notes": ["The remaining notes are on the crystal's structure and ground state.", "Only some starts reach its moments, and DFT often gives such a metal moments that the real one lacks, so this one's may not be real.", "In its magnetic order, a distortion strains the crystal by up to 0.2%, which is averaged out in the structure that is given."]}, "run_times": {"this_property": ["Our DFT code, r²SCAN single point with Bader charges (18 atoms, 512 k-points, spin-polarised): 2.1 min on 16 vCPUs (AMD EPYC)."]}}